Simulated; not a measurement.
{"property": "local vibrational modes of a defect", "host": "wurtzite AlN", "formula": "AlN", "defect": "Be on a site of Al paired with S on a site of N", "symbol": "Be_Al–S_N", "charge": "+1", "space_group_of_the_host": "P6_3mc", "series": ["Local modes of Be on a site of Al paired with another defect, in wurtzite AlN", "Local modes of Be_Al–S_N in wurtzite AlN, by charge", "Local modes of Be_Al–S_N(+1) across hosts"], "method": "Every value is calculated by DFT, and not measured, in the plane-wave PAW program VASP 6.6.1, and is in the meta-GGA r²SCAN unless it's under another method's name. The cell has 72 sites, on the lattice of r²SCAN in our DFT code, with one mean-value k-point, a cutoff of 500 eV and the PAW files Al, Be, N_GW_new and S_GW. Its charge has a uniform background, and its forces no correction for that. Each run began with a rough one in PBEsol, from neutral atoms, whose mismatch in charge can set off a BRMIX warning there. The form and spin that it starts from were the lowest at this charge in HSE06, in a search of many sites, shapes and spins in our DFT code, on an earlier build, in which this charge is stable for some Fermi levels. That leaves out states whose carrier spreads into the host's bands. Such a search misses a lower form in about 4% of cases. r²SCAN relaxed that start, and moved the light atom (Be#1) by ±0.02 Å along three axes. The other force constants began as the perfect supercell's in r²SCAN, with guessed springs for new bonds. Those that a local mode needs were then calculated, by further moves along it, until at least 95% of it lay along calculated moves. That analysis is by our own code. To compare methods, the screened hybrid HSE06 and the GGAs PBEsol and RPBE were each set to relax the defect in that cell, and to move it there along the highest of those modes, up to three (only the highest of a degenerate set), allowing for a small change in their shape. All keep that one lattice. Each method's own would change its values. There is no dispersion term, spin–orbit coupling, temperature or zero-point expansion of the lattice.", "lab_check": "For modes of heavier atoms, r²SCAN passed a check against 45 measured lines in semiconductors, with none in an oxide. It found no mode for one. Its harmonic values of the rest were 2.0% off on average and 9% at worst, and its changes between defects in one host were 8% off, with the right sign in 269 of the 270 that were over 3%. HSE06 was about 2% off, and PBEsol and RPBE 3 to 4% too low. Over both H and heavier atoms, 45 isotope shifts were 4.6% off. Most of the measured lines were read in abstracts, reviews and tables, and no mode in a gap of the host's bands was among them.", "known_error": "In 95 defects in oxides, nitrides and other crystals with wide gaps, a cell of about twice this size changed local modes by 0.5% on average and 2.6% at most, but for one that relaxed otherwise. A 2×2×2 k-mesh changed those of about 120 defects by 0.2% on average and 3% at most. Harder PAW files at 950 eV changed 115 defects' modes by 0.5% on average and 7% at most. Moving every atom changed three defects' by at most 0.2%. A mode near a band's edge can count as local in one cell and not in another, and one can be missed if it's weakly localised, above all in a gap, or if it lies mostly on a displaced neighbour. Under 1,000 cm⁻¹ HSE06's values, which come from its forces, are now and then rough. ", "definitions": "A local mode here lies outside the perfect crystal's phonon bands (over 1% above their top, or in a gap and 2.5% clear of them), and has at least 30% of its kinetic energy on the light atoms and their neighbours. The defect's other atoms may have modes of their own, which are given apart, and only where they were calculated and lie over 2% above the bands. The point group is that of the atoms within about 3 Å of the defect, to 0.05 Å. Modes that it makes degenerate are given as one, at their mean, since the cell's shape and its k-points can split them, and can lower the point group too. Wavenumbers are harmonic unless they're called anharmonic, and are for each element's commonest isotope. Whether a mode shows in infrared absorption or Raman scattering isn't calculated. A light atom's force constants and own wavenumbers are with every other atom held, along its three principal axes, and aren't lines of a spectrum. Its quartiles are those of the wavenumbers among which its kinetic energy along that axis is shared once all atoms move. Inside the host's bands these are rough, since they rest mostly on the perfect crystal's force constants, and are no sharp lines. A small v is a vacancy.", "notes": ["In the search this charge was not stable in r²SCAN, so it may not occur in equilibrium.", "PBEsol has no values, as by our test it relaxed to another structure, or put the unpaired electrons elsewhere.", "RPBE has no values, as by our test it relaxed to another structure, or put the unpaired electrons elsewhere."], "structure_in_r²SCAN": {"shape": "One Be lies 0.50 Å from a 4-fold site of Al, with 2 N at 1.63 Å and 1 S at 2.04 Å. One S lies on a 4-fold site of N, with 1 Be at 2.04 Å and 3 Al at 2.21 to 2.29 Å. Those two atoms are 2.04 Å apart.", "point_group": "Cs", "atoms_Å": {"Be#1": "0.000 0.000 0.000", "N#2": "1.517 -0.536 -0.277", "N#3": "-1.513 -0.547 -0.277", "S#4": "-0.001 2.035 -0.200", "N#5": "0.002 0.405 2.438"}, "largest_force_left_eV/Å": 0.006}, "electrons_in_r²SCAN": {"net_spin_μB": 1, "moments_in_the_atoms'_spheres_μB": {"N#5": 0.53}, "least_gap_within_one_spin_at_the_k_point_eV": 1.16, "energies_of_other_net_spins_above_it_unrelaxed_eV": {"3 μB": 5.82}}, "top_of_the_host's_phonon_bands_in_r²SCAN": "898 cm⁻¹, from the force constants of a perfect cell of 160 sites. Those lack the long-range field of the longest longitudinal optical waves, which may lie higher, or in a gap. Without that field a gap among the optical bands can also close, and a mode in it then isn't listed.", "local_modes": [{"r²SCAN_wavenumber_cm⁻¹": 951, "degeneracy": 1, "lies": "6% above the host's phonon bands, but so near them that the longest longitudinal optical waves, which the cell lacks, may reach it", "shares_of_its_kinetic_energy": {"Be#1": 0.58, "N#2": 0.15, "N#3": 0.15}, "moves_for_a_longest_of_1": {"Be#1": "-1.00 0.00 0.00", "N#2": "0.40 -0.10 -0.02", "N#3": "0.39 0.09 0.02"}, "changes_of_bonds_with_those_moves": {"Be#1–N#2": 1.34, "Be#1–N#3": -1.33}, "direction_of_Be#1's_move": "90° from the c axis", "by_method_cm⁻¹": {"r²SCAN": 951, "HSE06": 966}, "methods'_range_as_%_of_their_mean": 1.6}], "light_atoms_in_r²SCAN": [{"atom": "Be#1", "neighbours_Å": {"N#2": 1.633, "N#3": 1.633, "S#4": 2.045}, "principal_axes": [{"axis": "-1.00 0.00 0.00", "force_constant_eV/Å²": 21.4, "own_wavenumber_cm⁻¹": 804, "quartiles_cm⁻¹": [560, 950, 950]}, {"axis": "0.00 -1.00 -0.05", "force_constant_eV/Å²": 13.5, "own_wavenumber_cm⁻¹": 638, "quartiles_cm⁻¹": [610, 630, 720]}, {"axis": "0.00 -0.05 1.00", "force_constant_eV/Å²": 4.84, "own_wavenumber_cm⁻¹": 382, "quartiles_cm⁻¹": [240, 330, 430]}]}], "bonds_by_method_Å": {"mean from Be#1 to N#2 and N#3": {"r²SCAN": 1.633, "HSE06": 1.631}}, "host_crystal": {"primitive_cell_Å": ["3.1071 0.0000 0.0000", "-1.5536 2.6908 0.0000", "0.0000 0.0000 4.9789"], "supercell_matrices": {"72 sites": [[-3, -1, -1], [3, 1, -1], [0, -3, 1]]}}, "run_times": ["r²SCAN relaxation, force constants and local modes, in VASP, in the small cell (72 atoms): 1,773 s on 16 vCPUs (AMD EPYC).", "HSE06 relaxation and displacements, in VASP, in the small cell (72 atoms): 461 s on 32 vCPUs (Intel Xeon).", "PBEsol relaxation and displacements, in VASP, in the small cell (72 atoms): 750 s on 16 vCPUs (AMD EPYC).", "RPBE relaxation and displacements, in VASP, in the small cell (72 atoms): 581 s on 16 vCPUs (AMD EPYC).", "r²SCAN single point at another spin, in VASP, in the small cell (72 atoms): 144 s on 16 vCPUs (AMD EPYC)."]}